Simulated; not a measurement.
{"series": "On bare bixbyite In₂O₃(111), a reagent converts the oxide: one In atom leaves with Cl ligands, and the rest of the reagent stays", "what_changes": "the reagent", "about": "These values are gathered from the members' own records, and the series may have further members that aren't given here. A pair of members is compared in the methods that have both. The methods disagree on it if two put it in opposite orders, each by more than any stated margin, and it's otherwise too close to tell if one is within that margin. Signs are counted likewise. A percentage is null where the mean size is within the margin. Agreement between methods doesn't show that they're right.", "quantities": [{"quantity": "the energy of the conversion, in eV", "methods_and_checks": ["A model of a step in thermal atomic layer etching. Materials and reagents are varied systematically, so this pair needn't be a known or workable etch. Each value is the energy of its equation's right side less the left, so a large positive one is a very unfavourable step. What isn't in square brackets is a gas. Each gas is the one written molecule, though some would condense or form dimers, as those of Al and Ga do strongly. A conversion counts from the free reagent and the bare surface, so it includes the binding of all that stays. The merely adsorbed reagent may lie far lower, so a negative value doesn't show that the oxide is etched. Plane-wave PAW DFT, with no zero-point terms. Learned potentials proposed the structures, r²SCAN+rVV10 converged them, and any other method is a single point on those. RPBE has no dispersion term, so can put a state that dispersion binds, as it does a large adsorbed molecule, far too high. This sort of step hasn't been checked against measurements on surfaces. With two or more ligands on the atom, one search alone can miss a far lower form. "], "members": [{"member": "AlCl₃", "note": "[surface] + AlCl₃ → [converted surface] + InCl₃.", "r²SCAN+rVV10": -0.76, "HSE06-D3(BJ)": -0.83, "rev-vdW-DF2": -0.99, "RPBE": -1.1, "ωB97M-V": -0.85}, {"member": "BCl₃", "note": "[surface] + BCl₃ → [converted surface] + InCl₃.", "r²SCAN+rVV10": 0.1, "HSE06-D3(BJ)": -0.03, "rev-vdW-DF2": -0.07, "RPBE": -0.33}, {"member": "GaCl₃", "note": "[surface] + GaCl₃ → [converted surface] + InCl₃.", "r²SCAN+rVV10": 0.28, "HSE06-D3(BJ)": 0.27, "rev-vdW-DF2": 0.15, "RPBE": 0.04, "ωB97M-V": 0.24}, {"member": "GeCl₄", "note": "[surface] + GeCl₄ → [converted surface, 1 Cl] + InCl₃.", "r²SCAN+rVV10": -0.83, "HSE06-D3(BJ)": -0.87, "rev-vdW-DF2": -0.82, "RPBE": -0.74, "ωB97M-V": -0.97}, {"member": "HfCl₄", "note": "[surface] + HfCl₄ → [converted surface, 1 Cl] + InCl₃.", "r²SCAN+rVV10": -2.11, "HSE06-D3(BJ)": -2.31, "rev-vdW-DF2": -1.97, "RPBE": -1.69, "ωB97M-V": -2.41}, {"member": "NbCl₅", "note": "[surface] + NbCl₅ → [converted surface, 2 Cl] + InCl₃.", "r²SCAN+rVV10": -3.88, "HSE06-D3(BJ)": -4.22, "rev-vdW-DF2": -3.57, "RPBE": -3.29, "ωB97M-V": -4.43}, {"member": "SiCl₄", "note": "[surface] + SiCl₄ → [converted surface, 1 Cl] + InCl₃.", "r²SCAN+rVV10": -1.85, "HSE06-D3(BJ)": -1.97, "rev-vdW-DF2": -1.85, "RPBE": -1.76, "ωB97M-V": -2.1}, {"member": "SnCl₄", "note": "[surface] + SnCl₄ → [converted surface, 1 Cl] + InCl₃.", "r²SCAN+rVV10": -1.06, "HSE06-D3(BJ)": -1.1, "rev-vdW-DF2": -0.93, "RPBE": -0.71, "ωB97M-V": -1.13}, {"member": "TaCl₅", "note": "[surface] + TaCl₅ → [converted surface, 2 Cl] + InCl₃.", "r²SCAN+rVV10": -3.98, "HSE06-D3(BJ)": -4.26, "rev-vdW-DF2": -3.65, "RPBE": -3.33, "ωB97M-V": -4.44}, {"member": "TiCl₄", "note": "[surface] + TiCl₄ → [converted surface, 1 Cl] + InCl₃.", "r²SCAN+rVV10": -1.81, "HSE06-D3(BJ)": -2.07, "rev-vdW-DF2": -1.74, "RPBE": -1.64, "ωB97M-V": -2.12}, {"member": "WCl₆", "note": "[surface] + WCl₆ → [converted surface, 3 Cl] + InCl₃. HSE06-D3(BJ) is less sure here.", "r²SCAN+rVV10": -5.66, "HSE06-D3(BJ)": -6.03, "rev-vdW-DF2": -5.07, "RPBE": -4.79, "ωB97M-V": -6.47}, {"member": "ZrCl₄", "note": "[surface] + ZrCl₄ → [converted surface, 1 Cl] + InCl₃.", "r²SCAN+rVV10": -2.03, "HSE06-D3(BJ)": -2.31, "rev-vdW-DF2": -1.92, "RPBE": -1.64, "ωB97M-V": -2.39}], "agreement": {"margin": 0.03, "all methods but RPBE": {"on_each_member's_sign": {"agree": 11, "disagree": 1}, "on_each_pair's_order": {"agree": 61, "disagree": 3, "too_close_to_tell": 2}}, "all methods": {"on_each_member's_sign": {"agree": 11, "disagree": 1}, "on_each_pair's_order": {"agree": 57, "disagree": 5, "too_close_to_tell": 4}}, "HSE06-D3(BJ) against r²SCAN+rVV10": {"on_each_member's_sign": {"agree": 11, "disagree": 0, "too_close_to_tell": 1}, "on_each_pair's_order": {"agree": 64, "disagree": 1, "too_close_to_tell": 1}, "mean_difference": -0.178, "mean_absolute_difference_as_percent_of_the_mean_size": 8.8, "mean_absolute_difference_in_changes_between_members_as_percent_of_their_mean_size": 7.4}, "rev-vdW-DF2 against r²SCAN+rVV10": {"on_each_member's_sign": {"agree": 11, "disagree": 1}, "on_each_pair's_order": {"agree": 64, "disagree": 2}, "mean_difference": 0.0967, "mean_absolute_difference_as_percent_of_the_mean_size": 9.1, "mean_absolute_difference_in_changes_between_members_as_percent_of_their_mean_size": 13.3}, "ωB97M-V against r²SCAN+rVV10": {"on_each_member's_sign": {"agree": 11, "disagree": 0}, "on_each_pair's_order": {"agree": 52, "disagree": 0, "too_close_to_tell": 3}, "mean_difference": -0.307, "mean_absolute_difference_as_percent_of_the_mean_size": 13.9, "mean_absolute_difference_in_changes_between_members_as_percent_of_their_mean_size": 13.7}, "RPBE against r²SCAN+rVV10": {"on_each_member's_sign": {"agree": 11, "disagree": 1}, "on_each_pair's_order": {"agree": 60, "disagree": 4, "too_close_to_tell": 2}, "mean_difference": 0.217, "mean_absolute_difference_as_percent_of_the_mean_size": 19.0, "mean_absolute_difference_in_changes_between_members_as_percent_of_their_mean_size": 23.8}}}]}